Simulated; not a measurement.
{"formula": "La2AgPdO6", "space_group": "P-1", "property": "magnetic ground state among collinear orders", "method": {"name": "r²SCAN", "program": "dft", "known_error": "On insulators without a U in our tests, it told rightly whether a magnet has a net moment or is an antiferromagnet in 124 of 135, missed measured ordered moments by 0.4 μB on average, and gave an order to 9 of 22 that really have none. Its competing phases and elements may have used one too. Put on one zero, their energies agreed within 0.13 meV per atom in nine of ten, but about one magnetic run in fifty ended in another state."}, "notes": ["The moments are spins alone, and a site's is that within a sphere whose radius is about 0.4 of its atom's shortest bond.", "A label such as Ag1 counts that element's sites, in the structure's order."], "caution": "Some of these results are doubtful; see the notes after them.", "values": {"magnetic_order": "ferromagnetic", "kind_of_order_is_decided_in_this_method": true, "net_moment_μB_per_formula_unit": 1.0, "magnetisation_T": 0.086, "site_moments_μB": {"Ag1": 0.35, "Ag2": 0.35, "Pd1": 0.08, "Pd2": 0.08, "O4": 0.12, "O5": 0.14, "O1": 0.13, "O6": 0.14}, "list_of_orders_from_another_structure_or_filling": [{"order": "parallel spins", "energy_meV_per_magnetic_atom": 0}, {"order": "spins opposed in all of the Ag–Ag pairs at 5.65 Å, half at 5.67 Å and all at 6.14 Å", "energy_meV_per_magnetic_atom": 5.2}, {"order": "spins opposed in none of the Ag–Ag pairs at 5.65 Å, 1/4 at 5.67 Å and half at 6.14 Å", "energy_meV_per_magnetic_atom": 6.6}, {"order": "spins opposed in none of the Ag–Ag pairs at 5.65 Å, all at 5.67 Å and none at 6.14 Å", "energy_meV_per_magnetic_atom": 7.7}]}, "structure": {"cell": {"a": 5.66, "b": 6.126, "c": 7.798, "alpha": 90.19, "beta": 90.59, "gamma": 94.18}, "sites": [["Ag", "1a", 0, 0, 0], ["Ag", "1h", 0.5, 0.5, 0.5], ["La", "2i", 0.0101, 0.4295, 0.2493], ["La", "2i", 0.4717, 0.9262, 0.2505], ["Pd", "1b", 0, 0, 0.5], ["Pd", "1e", 0.5, 0.5, 0], ["O", "2i", 0.1129, 0.9587, 0.7419], ["O", "2i", 0.1565, 0.7225, 0.4406], ["O", "2i", 0.2132, 0.6675, 0.0465], ["O", "2i", 0.3088, 0.1766, 0.4515], ["O", "2i", 0.3262, 0.2074, 0.0583], ["O", "2i", 0.3884, 0.451, 0.757]], "relaxed_in": "r²SCAN", "starting_structure": "a guess, made by putting other elements into another crystal's structure, and relaxing or resizing it with learned potentials"}, "ground_state": {"method": "r²SCAN", "program": "dft", "energy_above_hull_meV_per_atom": 14}, "notes_on_the_results": {"notes": ["By their coarse meshes of k-points, the list's energies can be several meV off.", "The runs in the list of orders had another structure, spin state or filling of the orbitals than the ground state, so their energies don't measure the coupling of its spins.", "The crystal's relaxation began in space group P2_1/c with 20 atoms in the primitive cell, and didn't keep that symmetry.", "This is the lowest state found from ten collinear starts. The list's distances and energies, per Ag, are from rougher runs with fewer k-points, on the structure to which parallel spins first relaxed. With the two compared states relaxed and with the full k-points, the best other state lies 1.9 meV per Ag higher. The list leaves out further states, from +8.4 up.", "Parallel spins gain 30 meV per Ag by a distortion that changes the crystal's symmetry, to which an opposed order led, and the comparison allows for that.", "Without a U, the gap in r²SCAN of a compound with moments on an open d shell can be several times too narrow."]}}